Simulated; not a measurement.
{"series": "Substitutional Fe at the ⟨100⟩ edge dislocation in bcc elements", "what_changes": "the host", "about": "These values are gathered from the members' own records, and the series may have further members that aren't given here. A pair of members is compared in the methods that have both. The methods disagree on it if two put it in opposite orders, each by more than any stated margin, and it's otherwise too close to tell if one is within that margin. Signs are counted likewise. A percentage is null where the mean size is within the margin. Agreement between methods doesn't show that they're right.", "quantities": [{"quantity": "the binding energy at the best place found, in eV (positive for attraction)", "methods_and_checks": ["Plane-wave PAW DFT, on periodic arrays of dislocations 1 to 4 nm apart. PBEsol relaxed the structures, or RPBE those of Fe, Co and Ni, and the other methods are single points. This kind of calculation narrowly missed its check against measurements. r²SCAN gave 9 of 13 bindings within a factor of 1.5 (median error 18%), while H in Al, N in Fe, O in Ta and Ag in Al were 36 to 70% too weak. Differences between like cases had 13 of 16 signs right, but a median error of 53%, where 50% was allowed. That covers only the hosts Al, Fe, Ni, Cu, Ag, Ta and W."], "members": [{"member": "Mo", "note": "Its record lists doubts.", "PBEsol": 1.71, "r²SCAN": 1.2, "RPBE": 1.34}, {"member": "Ta", "PBEsol": 1.7, "r²SCAN": 1.58, "RPBE": 1.58}, {"member": "W", "note": "Its record lists doubts.", "PBEsol": 2.12, "r²SCAN": 1.67, "RPBE": 1.76}], "agreement": {"margin": 0.03, "all methods": {"on_each_member's_sign": {"agree": 3, "disagree": 0}, "on_each_pair's_order": {"agree": 2, "disagree": 0, "too_close_to_tell": 1}}, "r²SCAN against PBEsol": {"on_each_member's_sign": {"agree": 3, "disagree": 0}, "on_each_pair's_order": {"agree": 2, "disagree": 0, "too_close_to_tell": 1}, "mean_difference": -0.36, "mean_absolute_difference_as_percent_of_the_mean_size": 19.5, "mean_absolute_difference_in_changes_between_members_as_percent_of_their_mean_size": 92.9}, "RPBE against PBEsol": {"on_each_member's_sign": {"agree": 3, "disagree": 0}, "on_each_pair's_order": {"agree": 2, "disagree": 0, "too_close_to_tell": 1}, "mean_difference": -0.283, "mean_absolute_difference_as_percent_of_the_mean_size": 15.4, "mean_absolute_difference_in_changes_between_members_as_percent_of_their_mean_size": 59.5}}}]}